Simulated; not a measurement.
{"what": "One Ar atom of 15 eV hits Si₀.₅Ge₀.₅(100)-(2×1), with one Cl on each dimer atom, along the normal, as an ion from a plasma would", "aimed_at": "a point 0.1 Å from the highest Si atom", "series": "Other records change one of the energy, the projectile, the angle, the aim and the surface.", "method": "Born–Oppenheimer dynamics on r²SCAN forces from plane-wave PAW DFT in VASP, at a cutoff of 400 eV, with the PAW files Si_GW, Ge_d, H_GW, Cl_h and Ar_GW, the Γ point, Gaussian smearing of 0.08 eV and no dipole correction. Our script moved the atoms by velocity Verlet, with a varying time step. The slab was relaxed in r²SCAN, to forces of 0.04 eV/Å, and starts at rest, with no thermal or zero-point motion. The Ar arrives as a neutral atom with 15 eV far from the surface, and stands for an ion that has been neutralised on its way in. The atoms at the slab's back are on weak springs, with friction and a mass of at least 16 daltons, so that they take up the shock as a deep solid would. Atoms over 6.3 Å to the side of the first contact have a weaker friction, which takes up what would have spread sideways, unless the projectile has touched them or they're off their sites. Spin-polarised states are tried as atoms come loose. They're also tried every 70 steps while a bond is broken. If a trial's state is lower, and the atom or group that gains the moment is loose, that gets the difference back as motion, having been pulled back by too high a state. Otherwise the difference is lost. Whatever comes clear of the slab is taken out of the cell, and its energy is corrected for the rest of its way by calculating it and the slab apart. The run ends 60 fs after the last atom had 1 eV or was on its way out, or at a limit of time or steps. It goes on for up to 510 fs after the hardest collision while a halogen, or a projectile heavier than He, is driven in and most of the energy is potential, since it may then rebound. If a bond has changed, an atom other than H is over 2 Å from its place, or the slab has gained or lost an atom, it's then relaxed with its back held, which is a sudden quench. Any fall to another spin state that VASP made by itself, between trials, counts in the total's error.", "surface": "The slab was cut from the bulk crystal, with 7 atomic layers and an H-capped back. The lowest 2 layers and their H are held. The alloy is one random arrangement, with each layer half Ge and every dimer Si–Ge, whereas Ge gathers at a real face. For this impact it was repeated sideways, to 2 times the area. The cell is Ge₅₆Si₅₆Cl₁₆H₃₂, over 245 Å², and 11.2 Å thick. Here only 64 atoms count as its back, and the rest are free.", "known_errors": "This is one trajectory, and no yield or mean. The first collision changes smoothly with the aim and the energy, but what leaves and what damage stays can change wholly with a shift of a few tenths of an Å, as a real surface's vibrations would bring. The surface is undamaged, where one under a plasma is soon disordered. The electrons stay in their ground state, so an ion's neutralisation energy and any heating of the electrons are left out. Along the part of its path that lies no more than 1 Å outside the slab, Lindhard and Scharff's formula puts the projectile's loss to them at 0.1 eV (under 1% of its energy), which is only a rough guide for so slow an atom. The usual cells' sizes and frictions were tested with the learned potential NEP89 and a ZBL repulsion, on 780 impacts of Ar at 25 to 75 eV on 13 surfaces, against cells of about 800 to 1,500 atoms, which for the amorphous ones were wider but no deeper. The projectile's fate was the same in 97%, and the energy that it kept differed by a mean 0.4% of the impact's. Where either cell lost an atom off its top, both lost as many in about 70%. The counts of broken bonds differed by 28% of their mean. This sort of impact hasn't been checked against measurements.", "depths": "Depths count down from the host's top, which is the highest atom of its own elements in the slab at rest, outside any loose molecule, and are negative above that. Bonds are judged by distance.", "first_atoms_near_the_line_of_flight_in_r²SCAN": [{"atom": "Cl", "depth_Å": -1.93, "off_the_line_by_Å": 0.64, "bonded_to": "1 Si", "its_shortest_bond_Å": 2.05, "Bader_charge_e": -0.73}, {"atom": "Si", "depth_Å": 0.0, "off_the_line_by_Å": 0.1, "bonded_to": "3 Ge and 1 Cl", "its_shortest_bond_Å": 2.05, "Bader_charge_e": 1.03}, {"atom": "Ge", "depth_Å": 1.22, "off_the_line_by_Å": 1.94, "bonded_to": "3 Ge and 1 Si", "its_shortest_bond_Å": 2.37, "Bader_charge_e": -0.12}, {"atom": "Ge", "depth_Å": 4.16, "off_the_line_by_Å": 1.29, "bonded_to": "1 Ge and 3 Si", "its_shortest_bond_Å": 2.37, "Bader_charge_e": -0.37}], "outcome_in_r²SCAN": "The Ar is reflected, and keeps 0.22 eV (1.4% of its energy). Nothing else leaves within 503 fs. Once relaxed, atoms of the slab that have moved by over 1 Å: 1 Ge and 4 Cl (the deepest began level with the host's top). The furthest move is 3.82 Å. Bonds between its remaining atoms that are broken: 2 Ge–Si, 1 Ge–Cl and 1 Si–Cl. New ones: 2 Si–Cl and 1 Ge–Cl (2.07 to 2.66 Å).", "the_trajectory_in_r²SCAN": {"fs": 503, "steps": 185, "the_projectile's_greatest_depth_Å": -2.8, "its_closest_approaches_Å": {"Cl": 1.83, "Ge": 3.2, "Si": 3.28}, "falls_to_a_lower_electronic_state": ["0.22 eV at 161 fs"], "what_came_clear": [{"what": "Ar", "through": "the top", "clear_after_fs": 443, "kinetic_energy_far_away_eV": 0.22, "degrees_from_the_normal": 33, "turned_by_degrees": 147, "cost_of_the_rest_of_its_way_when_taken_out_eV": 0.01}], "greatest_kinetic_energy_of_one_of_the_slab's_atoms_eV": {"Si": {"in_the_trajectory": 2.3, "from_a_head-on_collision_of_two_free_atoms": 14.54}, "Ge": {"in_the_trajectory": 1.03, "from_a_head-on_collision_of_two_free_atoms": 13.74}, "Cl": {"in_the_trajectory": 8.57, "from_a_head-on_collision_of_two_free_atoms": 14.95}}, "where_the_energy_is_at_the_end_eV": {"the_motion_of_all_that_left": 0.22, "the_motion_of_all_that_stayed": 3.68, "potential_energy": 6.92, "taken_up_by_friction": 3.85, "lost_in_changes_of_electronic_state": 0.22, "lost_by_the_total's_error": 0.12}, "some_steps": {"columns": ["fs", "the projectile's depth, Å", "its kinetic energy, eV", "its nearest atom, Å", "the slab's kinetic energy, eV", "the potential energy, eV"], "rows": [[1.3, -5.58, 15.01, "Cl 3.70", 0.0, -0.01], [8.9, -4.93, 14.94, "Cl 3.06", 0.0, 0.06], [16.6, -4.28, 14.06, "Cl 2.44", 0.02, 0.92], [25.0, -3.64, 8.95, "Cl 1.92", 0.78, 5.29], [29.2, -3.4, 5.13, "Cl 1.83", 2.68, 7.25], [40.7, -3.08, 2.16, "Cl 2.33", 9.52, 3.31], [60.0, -2.89, 1.7, "Cl 2.62", 9.59, 3.73], [98.3, -2.83, 0.27, "Cl 2.93", 5.87, 8.88], [182.3, -3.24, 0.25, "Cl 3.39", 3.62, 10.41], [266.3, -3.81, 0.22, "Cl 3.48", 4.86, 8.28], [350.3, -4.54, 0.23, "Cl 3.79", 5.31, 6.82], [434.3, -5.3, 0.23, "Cl 4.06", 3.75, 7.55], [476.3, null, null, null, 4.05, 6.81]]}}, "the_hardest_collision": {"about": "The step with the greatest force on the projectile, before anything had left. Its potential energy counts from the slab at rest and the projectile far away, and is a single point in each method on r²SCAN's structures. ", "fs": 29.2, "depth_Å": -3.4, "nearest_atom": "Cl", "distance_Å": 1.83, "r²SCAN_force_eV_per_Å": 20.0, "the_projectile's_kinetic_energy_eV": 5.13, "potential_energy_eV": {"r²SCAN": 7.25, "r²SCAN+rVV10": 7.14, "PBEsol": 6.7, "RPBE": 7.4}, "the_methods'_spread": "0.70 eV, which is 5% of the impact's energy"}, "afterwards": {"about": "The slab was relaxed in r²SCAN to forces of 0.03 eV/Å, which can leave a few tenths of an eV of strain. The lasting energy is that of this slab, and of each atom or group that was taken out, relaxed and at rest, over the untouched slab's and the free projectile's. The other methods' are single points on r²SCAN's structures. One k-point couples the damage to its periodic images, so each method's value includes +0.19 eV, by which a shifted 2×2 mesh changes r²SCAN's on the same structures.", "lasting_energy_eV (negative is downhill)": {"r²SCAN": 3.29, "r²SCAN+rVV10": 3.16, "PBEsol": 2.8, "RPBE": 3.44}, "methods_on_its_sign": "they agree", "starting_places_with_no_like_atom_within_1_Å": "1 Ge and 4 Cl", "the_furthest_moves_of_over_1_Å": ["Cl from 0.37 -0.53 1.93 to 2.00 -3.61 0.38", "Cl from 3.14 -3.38 2.00 to 2.74 -0.71 1.82", "Ge from 3.69 -3.89 -0.04 to 4.11 -2.41 1.45", "Cl from -2.38 2.25 1.97 to -3.78 3.54 1.07", "Cl from -5.15 4.93 1.90 to -6.23 5.60 1.60"]}, "starting_structure": {"about": "36 atoms at and beneath the first contact, relaxed in r²SCAN. All places are in Cartesian Å, with x and y from the aim, and z from the host's top. The line of flight crosses x = y = 0 at z = 0.00.", "cell": [[11.067, 11.067, 0.0], [-11.067, 11.067, 0.0], [0.0, 0.0, 25.2]], "r²SCAN_gap_on_these_k-points_eV": 1.31, "atoms": ["Cl -2.38 -3.22 2.04", "Cl 3.17 2.33 2.00", "Cl 3.14 -3.38 2.00", "Cl -2.38 2.25 1.97", "Cl 0.37 -0.53 1.93", "Cl -5.09 -0.44 1.90", "Cl 5.98 -0.44 1.90", "Cl 0.40 5.07 1.85", "Si -0.09 -0.03 0.00", "Ge -2.89 -2.74 -0.01", "Si -4.61 -0.97 -0.02", "Ge 3.69 -3.89 -0.04", "Ge 2.67 2.81 -0.06", "Ge -1.83 1.71 -0.06", "Si 0.90 4.54 -0.07", "Ge 4.64 -1.97 -1.21", "Ge -3.81 -4.65 -1.21", "Ge 1.72 0.90 -1.22", "Si -0.87 3.56 -1.25", "Ge -0.99 -1.84 -1.28", "Si -3.68 0.78 -1.30", "Si 4.52 3.70 -1.30", "Si 1.86 -4.77 -1.32", "Si -5.11 2.24 -2.51", "Ge -2.31 4.99 -2.53", "Ge 3.15 -0.58 -2.55", "Si 0.45 -3.30 -2.58", "Si -2.37 -0.53 -2.77", "Ge 0.41 2.25 -2.78", "Si -0.93 -4.67 -3.93", "Ge 4.58 0.85 -3.93", "Si 1.79 -1.94 -4.02", "Si 1.82 3.63 -4.08", "Si -3.71 -1.90 -4.08", "Ge -0.99 0.83 -4.16", "Si 0.47 -0.55 -5.45"]}, "run_times": ["r²SCAN relaxation in VASP (160 atoms): 1,441 s on 32 vCPUs (AMD EPYC).", "single points of a free atom or molecule in VASP, in several spin states (r²SCAN) (1 atoms): 32 s on 16 vCPUs (AMD EPYC).", "a leg of a r²SCAN trajectory in VASP, 4 runs (161 atoms): 3,227 to 7,652 s each on 32 vCPUs (AMD EPYC, Intel Xeon).", "single points in VASP (r²SCAN, r²SCAN+rVV10, PBEsol, RPBE), 3 runs (160 to 161 atoms): 435 to 755 s each on 32 vCPUs (AMD EPYC).", "single points of a free atom or molecule in VASP, in several spin states (r²SCAN, r²SCAN+rVV10, PBEsol, RPBE) (1 atoms): 54 s on 16 vCPUs (AMD EPYC).", "r²SCAN relaxation in VASP, after an impact (160 atoms): 4,050 s on 32 vCPUs (AMD EPYC).", "single point in VASP (r²SCAN), 2 runs (160 atoms): 770 to 994 s each on 32 vCPUs (Intel Xeon).", "r²SCAN single point in VASP, with Bader's charges by critic2 (160 atoms): 455 s on 32 vCPUs (AMD EPYC)."]}